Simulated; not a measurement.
{"material": "P6₃/mmc C(0001) on R3m InGaZnO₄(11-20)", "family": "metals on semiconductors and insulators", "design": {"substrate": "InGaZnO4", "film": "C P6_3/mmc", "fit": 1}, "method": "One abrupt interface between two stoichiometric slabs in vacuum, at 0 K, with the film strained to the substrate. Indices are on the axes of each space group's standard setting. Each crystal was relaxed beforehand in r²SCAN+rVV10 in VASP. The learned potential PET-MAD ranked its faces and endings, and with D3 chose the arrangement, and but for magnetic metals and some other magnets set the film's thinning and inner displacements and each slab's far face, which DFT holds as they are. r²SCAN+rVV10 in our DFT code (PAW, 480 eV, dipole correction) relaxed up to 6 Å on each side of the interface, and the same atoms of each slab alone, for up to three pairs of endings. The values are those of the pair with the highest work of separation less the cost of its two cuts, which is the potential's less what the bare slabs gain in DFT. Band edges are those of the unstrained bulk crystals in HSE06, plus any spin–orbit shift from r²SCAN in VASP, lined up by the atoms' potentials in each slab's middle, and followed to the interface along any field there.", "check_against_measurements": {"summary": "The barriers were compared with published measurements on 249 pairs, whatever face was measured and with a pair's two barriers related by its measured gap, and were 0.45 eV off for electrons and 0.53 for holes (root mean square), with the largest misses on wide gaps. Their differences between two substrates under one metal beat predicting none, though for electrons only narrowly without the gaps of over 5 eV, but those between two metals on one substrate didn't: they were 0.44 eV off against 0.38, though 70% of those measured at 0.2 eV or more had the right sign. The works were compared with those of 62 pairs, mostly from liquid drops on ceramics or glass and then raised by 28% (the median by which the solid metals' calculated surface energies exceed their liquids' measured surface tensions), and were 0.76 J/m² too high on average, most of all on nitrides, SiC and diamond, and their differences were worse than predicting none (1.04 against 0.54 J/m²). The dipole is unchecked. Where two metals' barriers were calculated to differ by 0.65 eV or more, the measured difference was typically a third of that, so a ranking of metals is the calculation's, and may not hold in real contacts. The 25 electron barriers that were calculated at 0.6 eV or less, with 1.5 eV or more for holes, were 0.5 eV too low on average. About a fifth of the library was added after this comparison: most of its magnets, ordered alloys and semimetals, every crystal of over 24 atoms, and those with Pr, Nd or a noble gas. Eleven electron barriers with those metals, seven of them Cr's, were then 0.77 eV off, or 0.43 without Cr on BN, which was 2.2 eV too low. Three more were stopped unfinished.", "properties": {"electron barrier": {"bar": "missed, with an error in a change of substrate of 0.63 eV, against a bar of 0.40 and 1.31 for predicting no change", "least_change_taken_as_resolved": "0.65 eV"}, "hole barrier": {"bar": "missed, with an error in a change of substrate of 0.80 eV, against a bar of 0.40 and 1.71 for predicting no change", "least_change_taken_as_resolved": "0.8 eV"}}, "failed": {"a barrier's change between two metals on one substrate": "an error of 0.44 eV, against a bar of 0.40 and 0.38 for predicting no change", "work of separation": "an error in a change of 1.04 J/m², against a bar of 0.45 and 0.54 for predicting no change"}}, "known_limit": "Against measurements of liquid metals on crystals with a gap, this method's works of separation did worse than predicting no change. They are those of ideal, clean faces, and can be many times the measured ones, above all on diamond, SiC and nitrides. Our DFT code often warns that a k-mesh, which is shifted off Γ, lacks the crystal's symmetry. For 107 bulk crystals with that warning, the HSE06 gaps were within 0.1 eV of VASP's. Its effect on the slabs is untested.", "warnings": ["InGaZnO₄ is a small ordered cell, which stands for a crystal whose mixed atoms are usually disordered. Its gap and band edges may differ from a random one's by a few tenths of an eV.", "Nothing tests how far the two crystals would react in time, or whether this interface could be grown. Other faces, endings or oxygen contents can give very different values."], "caution": "Some of these results are doubtful; see the notes after them.", "substrate": {"formula": "InGaZnO4", "space_group": "R3m", "lattice_lengths_A": [3.31, 3.31, 25.721], "face": "(11-20)", "cells_in_the_ending": 1, "outer_planes_before_relaxing": "InGaZnO₄, InGaZnO₄ at 1.7 Å", "on_the_relaxed_bare_face": "each element's outermost atom lies at a depth of 0.0 Å for O, 0.3 Å for In, 0.3 Å for Ga and 0.4 Å for Zn", "hse06_gap_eV": 2.99, "r2scan_rvv10_gap_without_spin_orbit_coupling_eV": 1.71, "spin_orbit_coupling_included": true, "bare_ionisation_energy_eV": 7.15, "bare_electron_affinity_eV": 4.16}, "film": {"formula": "C", "space_group": "P6_3/mmc", "lattice_lengths_A": [2.456, 2.456, 6.64], "face": "(0001)", "cells_in_the_ending": 1, "outer_planes_before_relaxing": "C₂, C₂ at 3.3 Å", "note": "The lattice lengths are the unstrained crystal's, and the bare levels the strained film's.", "bare_work_function_eV": 4.49}, "fit": "18 cells of C(0001) on 2 of InGaZnO₄(11-20), with [01-10] along [1-10-1], in 98.3 Å² and 298 atoms; the film is strained by +3.9% and +0.6% in the plane and +0.4% along its normal", "values": {"electron_barrier_eV": 0.79, "hole_barrier_eV": 2.2, "work_of_separation_J_per_m2": 0.37, "shortest_distance_across_A": 3.02, "interface_dipole_eV": -0.46}, "standard_errors": {"electron_barrier_eV": 0.13, "hole_barrier_eV": 0.13, "interface_dipole_eV": 0.13}, "definitions": {"electron_barrier_eV": "The substrate's conduction edge less the Fermi level.", "hole_barrier_eV": "The Fermi level less the substrate's valence edge.", "work_of_separation_J_per_m2": "The energy to part the interface into two relaxed slabs, with the film still strained.", "shortest_distance_across_A": "The shortest distance between an atom of the substrate and one of the film.", "interface_dipole_eV": "How far joining raises the film's levels against the substrate's, from where a common vacuum level puts them.", "standard_errors": "Rough allowances for tied endings, a field in a slab, charge in r²SCAN's bands or a semimetal's gap on the k-mesh. They aren't statistical, and leave out the method's own error."}, "search": ["the learned potential PET-MAD, with D3's dispersion, relaxed 32 placings, and has a work of separation of 0.31 J/m² for this one", "InGaZnO₄ ends, before relaxing and in one cell of its face, in InGaZnO₄, InGaZnO₄ at 1.7 Å", "C ends, before relaxing and in one cell of its face, in C₂, C₂ at 3.3 Å"], "other_endings": [], "bonding": "shortest distance across 3.02 Å (C–O, the film's atom first); contacts within 1.17 times their covalent radii and 0.7 Å of both atoms' shortest: none", "structure": {"cell_A": [[1.911, 8.574, 0.0], [-11.466, 0.0, 0.0], [0.0, 0.0, 44.8]], "symbols": "Zn In Ga O O O O Zn In Ga O O O O Zn In Ga O O O O Zn In Ga O O O O Zn In Ga O O O O Zn In Ga O O O O Zn In Ga O O O O Zn In Ga O O O O Zn In Ga O O O O Zn In Ga O O O O Zn In Ga O O O O Zn In Ga O O O O Zn In Ga O O O O Zn In Ga O O O O Zn In Ga O O O O Zn In Ga O O O O Zn In Ga O O O O Zn In Ga O O O O Zn In Ga O O O O Zn In Ga O O O O Zn In Ga O O O O Zn In Ga O O O O C C C C C C C C C C C C C C C C C C C C C C C C C C C C C C C C C C C C C C C C C C C C C C C C C C C C C C C C C C C C C C C C C C C C C C C C C C C C C C C C C C C C C C C C C C C C C C C C C C C C C C C C C C C C C C C C C C C C C C C C C C C C C C C C C C C C C C C C C C C C C C C C", "substrate_atoms": 154, "positions_from_the_learned_potential_A": [[-11.1, 0.28, 7.66], [-3.8, 3.44, 7.55], [-2.1, 6.02, 7.56], [-3.95, 5.73, 7.44], [-1.9, 7.83, 7.32], [-1.84, 4.18, 7.29], [0.31, 2.14, 7.4], [-0.9, 8.57, 8.95], [-0.93, 3.05, 8.96], [0.92, 6.09, 9.05], [-0.96, 6.1, 9.11], [1.03, 8.07, 8.93], [-4.85, 4.14, 9.28], [-2.82, 2.0, 8.96], [-9.53, 8.55, 10.71], [-3.82, 2.96, 10.72], [-1.92, 6.05, 10.72], [-3.82, 6.18, 10.7], [-1.86, 8.07, 10.66], [-1.95, 4.1, 10.69], [-0.02, 1.94, 10.69], [-2.87, 0.01, 12.35], [-0.96, 3.03, 12.35], [0.96, 6.06, 12.35], [-0.96, 6.07, 12.35], [0.96, 8.02, 12.35], [-4.78, 4.11, 12.35], [-2.87, 1.97, 12.35], [-0.0, 0.01, 14.0], [-3.82, 3.03, 14.0], [-1.91, 6.06, 14.0], [-3.82, 6.07, 14.0], [-1.91, 8.02, 14.0], [-1.91, 4.11, 14.0], [0.0, 1.97, 14.0], [-2.87, 0.01, 15.66], [-0.96, 3.03, 15.66], [0.96, 6.06, 15.66], [-0.96, 6.07, 15.66], [0.96, 8.02, 15.66], [-4.78, 4.11, 15.66], [-2.87, 1.97, 15.66], [-0.0, 0.01, 17.31], [-3.82, 3.03, 17.31], [-1.91, 6.06, 17.31], [-3.82, 6.07, 17.31], [-1.91, 8.02, 17.31], [-1.91, 4.11, 17.31], [0.0, 1.97, 17.31], [-2.87, 0.01, 18.97], [-0.96, 3.03, 18.97], [0.96, 6.06, 18.97], [-0.96, 6.07, 18.97], [0.96, 8.02, 18.97], [-4.78, 4.11, 18.97], [-2.87, 1.97, 18.97], [-9.54, 8.55, 20.6], [-3.82, 2.96, 20.6], [-1.92, 6.05, 20.59], [-3.82, 6.17, 20.62], [-1.87, 8.07, 20.66], [-1.94, 4.09, 20.63], [-0.02, 1.94, 20.63], [-0.91, 8.57, 22.36], [-0.93, 3.05, 22.35], [0.93, 6.08, 22.27], [-0.95, 6.1, 22.2], [1.02, 8.07, 22.39], [-4.84, 4.14, 22.06], [-2.82, 2.0, 22.37], [-11.11, 0.27, 23.65], [-3.8, 3.43, 23.78], [-2.1, 6.02, 23.74], [-3.94, 5.73, 23.88], [-1.9, 7.84, 23.97], [-1.84, 4.18, 23.99], [0.3, 2.13, 23.91], [-5.37, 0.28, 7.66], [-9.53, 3.44, 7.55], [-7.84, 6.02, 7.56], [-9.68, 5.73, 7.44], [-7.63, 7.83, 7.32], [-7.58, 4.18, 7.29], [-5.42, 2.14, 7.4], [-6.64, 8.57, 8.95], [-6.66, 3.05, 8.96], [-4.81, 6.09, 9.05], [-6.7, 6.1, 9.11], [-4.71, 8.07, 8.93], [0.88, 4.14, 9.28], [-8.55, 2.0, 8.96], [-3.8, 8.55, 10.71], [-9.55, 2.96, 10.72], [-7.65, 6.05, 10.72], [-9.55, 6.18, 10.7], [-7.6, 8.07, 10.66], [-7.68, 4.1, 10.69], [-5.75, 1.94, 10.69], [-8.6, 0.01, 12.35], [-6.69, 3.03, 12.35], [-4.78, 6.06, 12.35], [-6.69, 6.07, 12.35], [-4.78, 8.02, 12.35], [-10.51, 4.11, 12.35], [-8.6, 1.97, 12.35], [-5.73, 0.01, 14.0], [-9.55, 3.03, 14.0], [-7.64, 6.06, 14.0], [-9.55, 6.07, 14.0], [-7.64, 8.02, 14.0], [-7.64, 4.11, 14.0], [-5.73, 1.97, 14.0], [-8.6, 0.01, 15.66], [-6.69, 3.03, 15.66], [-4.78, 6.06, 15.66], [-6.69, 6.07, 15.66], [-4.78, 8.02, 15.66], [-10.51, 4.11, 15.66], [-8.6, 1.97, 15.66], [-5.73, 0.01, 17.31], [-9.55, 3.03, 17.31], [-7.64, 6.06, 17.31], [-9.55, 6.07, 17.31], [-7.64, 8.02, 17.31], [-7.64, 4.11, 17.31], [-5.73, 1.97, 17.31], [-8.6, 0.01, 18.97], [-6.69, 3.03, 18.97], [-4.78, 6.06, 18.97], [-6.69, 6.07, 18.97], [-4.78, 8.02, 18.97], [-10.51, 4.11, 18.97], [-8.6, 1.97, 18.97], [-3.8, 8.55, 20.6], [-9.55, 2.97, 20.6], [-7.65, 6.05, 20.59], [-9.55, 6.18, 20.62], [-7.6, 8.07, 20.66], [-7.68, 4.1, 20.63], [-5.76, 1.94, 20.62], [-6.64, 8.57, 22.36], [-6.67, 3.05, 22.34], [-4.8, 6.08, 22.27], [-6.69, 6.1, 22.21], [-4.71, 8.07, 22.39], [0.89, 4.13, 22.06], [-8.56, 2.0, 22.37], [-5.38, 0.28, 23.66], [-9.53, 3.43, 23.78], [-7.83, 6.02, 23.75], [-9.67, 5.74, 23.89], [-7.63, 7.84, 23.98], [-7.57, 4.18, 23.99], [-5.43, 2.13, 23.91], [-1.2, 7.02, 37.51], [-2.58, 6.54, 37.51], [-1.24, 7.07, 33.95], [-1.56, 5.65, 33.95], [-1.25, 7.05, 30.43], [-2.63, 6.57, 30.43], [-1.41, 7.14, 26.94], [-1.73, 5.71, 26.94], [-3.64, 7.49, 37.51], [-5.02, 7.01, 37.51], [-3.68, 7.55, 33.95], [-4.0, 6.12, 33.95], [-3.7, 7.52, 30.44], [-5.08, 7.05, 30.44], [-3.85, 7.61, 26.93], [-4.18, 6.18, 26.93], [-6.08, 7.97, 37.51], [-7.46, 7.49, 37.51], [-6.13, 8.03, 33.95], [-6.45, 6.6, 33.95], [-6.14, 8.01, 30.43], [-7.52, 7.52, 30.43], [-6.29, 8.09, 26.91], [-6.61, 6.66, 26.91], [-8.53, 8.44, 37.51], [1.56, 7.97, 37.51], [-8.57, 8.5, 33.95], [-8.89, 7.08, 33.95], [-8.58, 8.48, 30.43], [1.5, 8.0, 30.43], [-8.73, 8.57, 26.91], [-9.05, 7.14, 26.92], [-0.46, 4.63, 37.51], [-1.83, 4.16, 37.51], [-0.5, 4.69, 33.95], [-0.82, 3.26, 33.95], [-0.51, 4.66, 30.43], [-1.89, 4.19, 30.43], [-0.66, 4.76, 26.93], [-0.98, 3.33, 26.93], [-2.9, 5.11, 37.51], [-4.28, 4.63, 37.51], [-2.94, 5.17, 33.95], [-3.26, 3.74, 33.95], [-2.95, 5.14, 30.43], [-4.33, 4.67, 30.43], [-3.11, 5.23, 26.94], [-3.42, 3.8, 26.92], [-5.34, 5.59, 37.51], [-6.72, 5.11, 37.51], [-5.38, 5.64, 33.95], [-5.7, 4.22, 33.95], [-5.4, 5.62, 30.44], [-6.77, 5.14, 30.43], [-5.55, 5.7, 26.91], [-5.87, 4.28, 26.92], [-7.78, 6.06, 37.51], [-9.16, 5.58, 37.51], [-7.82, 6.12, 33.95], [-8.15, 4.69, 33.95], [-7.83, 6.1, 30.43], [-9.21, 5.62, 30.43], [-7.99, 6.18, 26.92], [-8.31, 4.76, 26.94], [1.24, 6.54, 37.51], [-0.14, 6.06, 37.51], [1.2, 6.6, 33.95], [0.88, 5.17, 33.95], [1.19, 6.57, 30.43], [-0.19, 6.09, 30.43], [1.03, 6.67, 26.93], [0.71, 5.24, 26.93], [-2.16, 2.73, 37.51], [-3.53, 2.25, 37.51], [-2.2, 2.79, 33.95], [-2.52, 1.36, 33.95], [-2.21, 2.76, 30.43], [-3.59, 2.28, 30.43], [-2.36, 2.85, 26.92], [-2.68, 1.42, 26.92], [-4.6, 3.21, 37.51], [-5.98, 2.73, 37.51], [-4.64, 3.26, 33.95], [-4.96, 1.84, 33.95], [-4.65, 3.24, 30.43], [-6.03, 2.75, 30.43], [-4.8, 3.32, 26.92], [-5.12, 1.9, 26.92], [-7.04, 3.68, 37.51], [-8.42, 3.2, 37.51], [-7.08, 3.74, 33.95], [-7.4, 2.31, 33.95], [-7.09, 3.71, 30.43], [-8.47, 3.24, 30.43], [-7.24, 3.81, 26.92], [-7.56, 2.38, 26.91], [-9.48, 4.16, 37.51], [0.61, 3.68, 37.51], [-9.52, 4.21, 33.95], [-9.84, 2.79, 33.95], [-9.53, 4.2, 30.43], [0.55, 3.71, 30.44], [-9.69, 4.29, 26.93], [-10.01, 2.86, 26.92], [-1.41, 0.35, 37.51], [-0.88, 8.44, 37.51], [-1.45, 0.4, 33.95], [0.14, 7.55, 33.95], [-1.47, 0.38, 30.43], [-0.94, 8.48, 30.43], [-1.62, 0.46, 26.91], [-0.03, 7.62, 26.92], [-3.85, 0.82, 37.51], [-5.23, 0.34, 37.51], [-3.9, 0.88, 33.95], [-2.31, 8.03, 33.95], [-3.91, 0.86, 30.44], [-5.29, 0.37, 30.43], [-4.06, 0.94, 26.93], [-2.47, 8.09, 26.94], [-6.3, 1.3, 37.51], [-7.67, 0.82, 37.51], [-6.34, 1.36, 33.95], [-4.75, 8.5, 33.95], [-6.35, 1.33, 30.43], [-7.73, 0.86, 30.43], [-6.5, 1.42, 26.92], [-4.91, 8.57, 26.91], [-8.74, 1.78, 37.51], [-10.12, 1.3, 37.51], [-8.78, 1.83, 33.95], [-9.1, 0.41, 33.95], [-8.79, 1.81, 30.44], [-10.17, 1.33, 30.44], [-8.94, 1.9, 26.9], [-9.26, 0.48, 26.9], [0.29, 2.25, 37.51], [-1.09, 1.77, 37.51], [0.24, 2.31, 33.95], [-0.08, 0.88, 33.95], [0.23, 2.29, 30.43], [-1.15, 1.81, 30.43], [0.08, 2.37, 26.93], [-0.24, 0.94, 26.91]], "relaxed_positions_A": [[-11.1, 0.28, 7.66], [-3.8, 3.44, 7.55], [-2.1, 6.02, 7.56], [-3.95, 5.73, 7.44], [-1.9, 7.83, 7.32], [-1.84, 4.18, 7.29], [0.31, 2.14, 7.4], [-0.9, 8.57, 8.95], [-0.93, 3.05, 8.96], [0.92, 6.09, 9.05], [-0.96, 6.1, 9.11], [1.03, 8.07, 8.93], [-4.85, 4.14, 9.28], [-2.82, 2.0, 8.96], [-9.53, 8.55, 10.71], [-3.82, 2.96, 10.72], [-1.92, 6.05, 10.72], [-3.82, 6.18, 10.7], [-1.86, 8.07, 10.66], [-1.95, 4.1, 10.69], [-0.02, 1.94, 10.69], [-2.87, 0.01, 12.35], [-0.96, 3.03, 12.35], [0.96, 6.06, 12.35], [-0.96, 6.07, 12.35], [0.96, 8.02, 12.35], [-4.78, 4.11, 12.35], [-2.87, 1.97, 12.35], [0.0, 0.01, 14.0], [-3.82, 3.03, 14.0], [-1.91, 6.06, 14.0], [-3.82, 6.07, 14.0], [-1.91, 8.02, 14.0], [-1.91, 4.11, 14.0], [0.0, 1.97, 14.0], [-2.87, 0.01, 15.66], [-0.96, 3.03, 15.66], [0.96, 6.06, 15.66], [-0.96, 6.07, 15.66], [0.96, 8.02, 15.66], [-4.78, 4.11, 15.66], [-2.87, 1.97, 15.66], [0.0, 0.01, 17.31], [-3.82, 3.03, 17.31], [-1.91, 6.06, 17.31], [-3.82, 6.07, 17.31], [-1.91, 8.02, 17.31], [-1.91, 4.11, 17.31], [0.0, 1.97, 17.31], [-2.87, 0.01, 18.97], [-0.96, 3.03, 18.97], [0.96, 6.06, 18.97], [-0.96, 6.07, 18.97], [0.96, 8.02, 18.97], [-4.78, 4.11, 18.97], [-2.87, 1.97, 18.97], [-9.54, 8.56, 20.61], [-3.82, 2.96, 20.6], [-1.92, 6.05, 20.59], [-3.82, 6.17, 20.62], [-1.87, 8.07, 20.66], [-1.94, 4.09, 20.63], [-0.03, 1.94, 20.63], [-0.91, 8.58, 22.37], [-0.94, 3.05, 22.34], [0.93, 6.08, 22.27], [-0.96, 6.1, 22.21], [1.02, 8.07, 22.38], [-4.84, 4.13, 22.06], [-2.83, 2.01, 22.37], [-11.12, 0.27, 23.66], [-3.81, 3.43, 23.79], [-2.1, 6.02, 23.75], [-3.94, 5.75, 23.88], [-1.9, 7.84, 23.98], [-1.84, 4.18, 24.0], [0.29, 2.13, 23.91], [-5.37, 0.28, 7.66], [-9.53, 3.44, 7.55], [-7.84, 6.02, 7.56], [-9.68, 5.73, 7.44], [-7.63, 7.83, 7.32], [-7.58, 4.18, 7.29], [-5.42, 2.14, 7.4], [-6.64, 8.57, 8.95], [-6.66, 3.05, 8.96], [-4.81, 6.09, 9.05], [-6.7, 6.1, 9.11], [-4.71, 8.07, 8.93], [0.88, 4.14, 9.28], [-8.55, 2.0, 8.96], [-3.8, 8.55, 10.71], [-9.55, 2.96, 10.72], [-7.65, 6.05, 10.72], [-9.55, 6.18, 10.7], [-7.6, 8.07, 10.66], [-7.68, 4.1, 10.69], [-5.75, 1.94, 10.69], [-8.6, 0.01, 12.35], [-6.69, 3.03, 12.35], [-4.78, 6.06, 12.35], [-6.69, 6.07, 12.35], [-4.78, 8.02, 12.35], [-10.51, 4.11, 12.35], [-8.6, 1.97, 12.35], [-5.73, 0.01, 14.0], [-9.55, 3.03, 14.0], [-7.64, 6.06, 14.0], [-9.55, 6.07, 14.0], [-7.64, 8.02, 14.0], [-7.64, 4.11, 14.0], [-5.73, 1.97, 14.0], [-8.6, 0.01, 15.66], [-6.69, 3.03, 15.66], [-4.78, 6.06, 15.66], [-6.69, 6.07, 15.66], [-4.78, 8.02, 15.66], [-10.51, 4.11, 15.66], [-8.6, 1.97, 15.66], [-5.73, 0.01, 17.31], [-9.55, 3.03, 17.31], [-7.64, 6.06, 17.31], [-9.55, 6.07, 17.31], [-7.64, 8.02, 17.31], [-7.64, 4.11, 17.31], [-5.73, 1.97, 17.31], [-8.6, 0.01, 18.97], [-6.69, 3.03, 18.97], [-4.78, 6.06, 18.97], [-6.69, 6.07, 18.97], [-4.78, 8.02, 18.97], [-10.51, 4.11, 18.97], [-8.6, 1.97, 18.97], [-3.8, 8.56, 20.61], [-9.55, 2.96, 20.6], [-7.65, 6.05, 20.6], [-9.55, 6.17, 20.62], [-7.6, 8.07, 20.66], [-7.68, 4.1, 20.63], [-5.76, 1.94, 20.63], [-6.64, 8.58, 22.37], [-6.67, 3.05, 22.35], [-4.81, 6.08, 22.27], [-6.69, 6.09, 22.21], [-4.72, 8.06, 22.38], [0.89, 4.13, 22.06], [-8.57, 2.0, 22.37], [-5.39, 0.27, 23.66], [-9.54, 3.43, 23.79], [-7.83, 6.02, 23.75], [-9.68, 5.75, 23.88], [-7.64, 7.83, 23.98], [-7.58, 4.18, 24.0], [-5.44, 2.13, 23.91], [-1.26, 6.93, 37.24], [-2.64, 6.45, 37.24], [-1.3, 6.99, 33.68], [-1.62, 5.56, 33.68], [-1.32, 7.13, 30.32], [-2.7, 6.66, 30.33], [-1.32, 7.05, 26.95], [-1.64, 5.63, 26.95], [-3.7, 7.41, 37.24], [-5.08, 6.93, 37.24], [-3.74, 7.47, 33.68], [-4.06, 6.04, 33.68], [-3.77, 7.61, 30.33], [-5.14, 7.13, 30.32], [-3.76, 7.53, 26.95], [-4.08, 6.1, 26.96], [-6.14, 7.89, 37.24], [-7.52, 7.41, 37.24], [-6.19, 7.94, 33.68], [-6.51, 6.52, 33.68], [-6.21, 8.09, 30.32], [-7.58, 7.61, 30.32], [-6.2, 8.0, 26.94], [-6.52, 6.58, 26.94], [-8.58, 8.36, 37.24], [1.5, 7.88, 37.24], [-8.63, 8.42, 33.68], [-8.95, 6.99, 33.68], [-8.65, 8.56, 30.32], [1.44, 8.08, 30.32], [-8.64, 8.48, 26.94], [-8.97, 7.06, 26.95], [-0.52, 4.55, 37.24], [-1.89, 4.07, 37.24], [-0.56, 4.61, 33.68], [-0.88, 3.18, 33.68], [-0.58, 4.75, 30.32], [-1.96, 4.27, 30.33], [-0.57, 4.67, 26.94], [-0.89, 3.24, 26.95], [-2.96, 5.03, 37.24], [-4.34, 4.55, 37.24], [-3.0, 5.08, 33.68], [-3.32, 3.66, 33.68], [-3.02, 5.23, 30.33], [-4.4, 4.75, 30.33], [-3.02, 5.15, 26.96], [-3.34, 3.72, 26.94], [-5.4, 5.5, 37.24], [-6.78, 5.03, 37.24], [-5.44, 5.56, 33.68], [-5.76, 4.13, 33.68], [-5.47, 5.7, 30.32], [-6.84, 5.23, 30.32], [-5.45, 5.62, 26.95], [-5.78, 4.2, 26.95], [-7.84, 5.98, 37.24], [-9.22, 5.5, 37.24], [-7.88, 6.04, 33.68], [-8.2, 4.61, 33.68], [-7.91, 6.19, 30.32], [-9.28, 5.7, 30.32], [-7.9, 6.1, 26.94], [-8.22, 4.67, 26.95], [1.18, 6.46, 37.24], [-0.2, 5.98, 37.24], [1.14, 6.51, 33.68], [0.82, 5.09, 33.68], [1.12, 6.66, 30.33], [-0.26, 6.18, 30.33], [1.12, 6.57, 26.94], [0.8, 5.15, 26.95], [-2.22, 2.65, 37.24], [-3.59, 2.17, 37.24], [-2.26, 2.7, 33.68], [-2.58, 1.28, 33.68], [-2.28, 2.85, 30.33], [-3.66, 2.37, 30.32], [-2.27, 2.76, 26.94], [-2.59, 1.34, 26.94], [-4.66, 3.12, 37.24], [-6.03, 2.64, 37.24], [-4.7, 3.18, 33.68], [-5.02, 1.75, 33.68], [-4.72, 3.33, 30.33], [-6.1, 2.84, 30.33], [-4.72, 3.24, 26.95], [-5.04, 1.81, 26.96], [-7.1, 3.6, 37.24], [-8.48, 3.12, 37.24], [-7.14, 3.66, 33.68], [-7.46, 2.23, 33.68], [-7.16, 3.8, 30.32], [-8.54, 3.32, 30.32], [-7.15, 3.72, 26.95], [-7.47, 2.29, 26.95], [-9.54, 4.08, 37.24], [0.55, 3.6, 37.24], [-9.58, 4.13, 33.68], [-9.9, 2.71, 33.68], [-9.6, 4.27, 30.32], [0.49, 3.8, 30.32], [-9.6, 4.19, 26.94], [-9.92, 2.77, 26.94], [-1.47, 0.26, 37.24], [-0.94, 8.36, 37.24], [-1.51, 0.32, 33.68], [0.08, 7.47, 33.68], [-1.54, 0.47, 30.32], [-1.0, 8.56, 30.32], [-1.53, 0.38, 26.94], [0.06, 7.53, 26.94], [-3.91, 0.74, 37.24], [-5.29, 0.26, 37.24], [-3.96, 0.8, 33.68], [-2.37, 7.95, 33.68], [-3.98, 0.94, 30.33], [-5.36, 0.46, 30.33], [-3.97, 0.86, 26.95], [-2.38, 8.01, 26.95], [-6.36, 1.22, 37.24], [-7.73, 0.74, 37.24], [-6.4, 1.27, 33.68], [-4.81, 8.42, 33.68], [-6.42, 1.42, 30.32], [-7.8, 0.94, 30.33], [-6.41, 1.33, 26.95], [-4.82, 8.48, 26.94], [-8.8, 1.69, 37.24], [-10.18, 1.21, 37.24], [-8.84, 1.75, 33.68], [-9.16, 0.32, 33.68], [-8.86, 1.89, 30.32], [-10.24, 1.41, 30.32], [-8.85, 1.81, 26.94], [-9.17, 0.39, 26.94], [0.23, 2.17, 37.24], [-1.15, 1.69, 37.24], [0.18, 2.23, 33.68], [-0.14, 0.8, 33.68], [0.16, 2.37, 30.32], [-1.21, 1.89, 30.33], [0.17, 2.28, 26.95], [-0.15, 0.86, 26.94]], "largest_force_eV_per_A": 0.138}, "notes_on_the_results": {"warnings": ["C has few states at its Fermi level, which its faces, strain or doping can therefore move, and it's calculated without spin–orbit coupling. On this k-mesh its slab shows a gap of 0.26 eV, within which that level is unsure, and the standard errors allow half of it."]}, "run_times": ["structure search with the learned potential PET-MAD and D3 (298 atoms): 1,186 s on 16 vCPUs (AMD EPYC).", "r²SCAN+rVV10 potentials and edges of a bulk crystal in our DFT code (7 atoms): 7 s on 16 vCPUs (AMD EPYC).", "HSE06 band edges of a bulk crystal in our DFT code (7 atoms): 10 s on 16 vCPUs (AMD EPYC).", "r²SCAN+rVV10 relaxation of a slab in our DFT code, 3 runs (144 to 298 atoms): 150 to 992 s each on 16 vCPUs (AMD EPYC).", "r²SCAN+rVV10 single point of a slab in our DFT code, 2 runs (154 to 298 atoms): 135 to 419 s each on 60 vCPUs (AMD EPYC, Intel Xeon).", "r²SCAN+rVV10 single point of a slab in our DFT code (144 atoms): 104 s on 16 vCPUs (AMD EPYC)."]}